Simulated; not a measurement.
{"series": "Adsorption of Mo(CO)6 on rutile TiO₂(110)", "what_changes": "how the surface is ended", "about": "These values are gathered from the members' own records, and the series may have further members that aren't given here. A pair of members is compared in the methods that have both. The methods disagree on it if two put it in opposite orders, each by more than any stated margin, and it's otherwise too close to tell if one is within that margin. Signs are counted likewise. A percentage is null where the mean size is within the margin. Agreement between methods doesn't show that they're right.", "quantities": [{"quantity": "adsorption energy, in eV", "methods_and_checks": ["Plane-wave PAW DFT, with one adsorbate in a periodic slab's cell. A learned potential proposed the poses, r²SCAN+rVV10 relaxed the best, and the other functionals took its lowest structure, which they relaxed again on metals and left as it was elsewhere, so another form may be lower in them. Each value is for the lowest structure found in which the adsorbate stays whole, counted from the clean slab and the free adsorbate, and is negative for binding. A member that reacted in every start, or in effect in its lowest structure, is missing. Reactions weren't searched for and no barrier was calculated, so a member with no remark on a lower product may be only metastable too. Members can also differ in their cell, as each one's coverage shows, and unlike surfaces in their slab's thickness and in how fully they're ended."], "members": [{"member": "bare rutile TiO₂(110)", "note": "0.9 per nm²; O bonded to the surface's Ti at 2.55 Å; its class is unchecked against measurements", "r²SCAN+rVV10": -0.89, "rev-vdW-DF2": -0.65, "RPBE-D3": -0.66, "HSE06-D3": -1.06, "ωB97M-V": -0.94}, {"member": "chlorinated rutile TiO₂(110), with 2.6 terminal Cl and 2.6 bridging Cl per nm²", "note": "0.9 per nm²; O bonded to the surface's Ti at 2.28 Å; its class is unchecked against measurements", "r²SCAN+rVV10": -0.89, "rev-vdW-DF2": -0.68, "RPBE-D3": -0.64, "HSE06-D3": -1.03, "ωB97M-V": -0.96}, {"member": "fluorinated rutile TiO₂(110), with 5.2 terminal F and 5.2 bridging F per nm²", "note": "0.9 per nm²; no bond to the surface; counted from a metastable form of the clean slab; its class is unchecked against measurements; its own record has a doubt", "r²SCAN+rVV10": -0.5, "rev-vdW-DF2": -0.37, "RPBE-D3": -0.45, "HSE06-D3": -0.59}], "agreement": {"margin": 0.05, "all methods": {"on_each_member's_sign": {"agree": 3, "disagree": 0}, "on_each_pair's_order": {"agree": 2, "disagree": 0, "too_close_to_tell": 1}}, "rev-vdW-DF2 against r²SCAN+rVV10": {"on_each_member's_sign": {"agree": 3, "disagree": 0}, "on_each_pair's_order": {"agree": 2, "disagree": 0, "too_close_to_tell": 1}, "mean_difference": 0.193, "mean_absolute_difference_as_percent_of_the_mean_size": 25.4, "mean_absolute_difference_in_changes_between_members_as_percent_of_their_mean_size": 28.2}, "RPBE-D3 against r²SCAN+rVV10": {"on_each_member's_sign": {"agree": 3, "disagree": 0}, "on_each_pair's_order": {"agree": 2, "disagree": 0, "too_close_to_tell": 1}, "mean_difference": 0.177, "mean_absolute_difference_as_percent_of_the_mean_size": 23.2, "mean_absolute_difference_in_changes_between_members_as_percent_of_their_mean_size": 51.3}, "HSE06-D3 against r²SCAN+rVV10": {"on_each_member's_sign": {"agree": 3, "disagree": 0}, "on_each_pair's_order": {"agree": 2, "disagree": 0, "too_close_to_tell": 1}, "mean_difference": -0.133, "mean_absolute_difference_as_percent_of_the_mean_size": 17.5, "mean_absolute_difference_in_changes_between_members_as_percent_of_their_mean_size": 20.5}, "ωB97M-V against r²SCAN+rVV10": {"on_each_member's_sign": {"agree": 2, "disagree": 0}, "on_each_pair's_order": {"agree": 0, "disagree": 0, "too_close_to_tell": 1}, "mean_difference": -0.06, "mean_absolute_difference_as_percent_of_the_mean_size": 6.7, "mean_absolute_difference_in_changes_between_members_as_percent_of_their_mean_size": null}}}]}